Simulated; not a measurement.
{"material": "Fm-3m HoAs(100) on R-3m Al₄C₃(0001)", "family": "metals on semiconductors and insulators", "design": {"substrate": "Al4C3", "film": "HoAs", "fit": 1}, "method": "One abrupt interface between two stoichiometric slabs in vacuum, at 0 K, with the film strained to the substrate. Indices are on the axes of each space group's standard setting. Each crystal was relaxed beforehand in r²SCAN+rVV10 in VASP. The learned potential PET-MAD ranked its faces and endings, and with D3 chose the arrangement, and but for magnetic metals and some other magnets set the film's thinning and inner displacements and each slab's far face, which DFT holds as they are. r²SCAN+rVV10 in our DFT code (PAW, 480 eV, dipole correction) relaxed up to 6 Å on each side of the interface, and the same atoms of each slab alone, for up to three pairs of endings. The values are those of the pair with the highest work of separation less the cost of its two cuts, which is the potential's less what the bare slabs gain in DFT. Band edges are those of the unstrained bulk crystals in HSE06, plus any spin–orbit shift from r²SCAN in VASP, lined up by the atoms' potentials in each slab's middle, and followed to the interface along any field there.", "check_against_measurements": {"summary": "The barriers were compared with published measurements on 249 pairs, whatever face was measured and with a pair's two barriers related by its measured gap, and were 0.45 eV off for electrons and 0.53 for holes (root mean square), with the largest misses on wide gaps. Their differences between two substrates under one metal beat predicting none, though for electrons only narrowly without the gaps of over 5 eV, but those between two metals on one substrate didn't: they were 0.44 eV off against 0.38, though 70% of those measured at 0.2 eV or more had the right sign. The works were compared with those of 62 pairs, mostly from liquid drops on ceramics or glass and then raised by 28% (the median by which the solid metals' calculated surface energies exceed their liquids' measured surface tensions), and were 0.76 J/m² too high on average, most of all on nitrides, SiC and diamond, and their differences were worse than predicting none (1.04 against 0.54 J/m²). The dipole is unchecked. Where two metals' barriers were calculated to differ by 0.65 eV or more, the measured difference was typically a third of that, so a ranking of metals is the calculation's, and may not hold in real contacts. The 25 electron barriers that were calculated at 0.6 eV or less, with 1.5 eV or more for holes, were 0.5 eV too low on average. About a fifth of the library was added after this comparison: most of its magnets, ordered alloys and semimetals, every crystal of over 24 atoms, and those with Pr, Nd or a noble gas. Eleven electron barriers with those metals, seven of them Cr's, were then 0.77 eV off, or 0.43 without Cr on BN, which was 2.2 eV too low. Three more were stopped unfinished.", "properties": {"electron barrier": {"bar": "missed, with an error in a change of substrate of 0.63 eV, against a bar of 0.40 and 1.31 for predicting no change", "least_change_taken_as_resolved": "0.65 eV"}, "hole barrier": {"bar": "missed, with an error in a change of substrate of 0.80 eV, against a bar of 0.40 and 1.71 for predicting no change", "least_change_taken_as_resolved": "0.8 eV"}}, "failed": {"a barrier's change between two metals on one substrate": "an error of 0.44 eV, against a bar of 0.40 and 0.38 for predicting no change", "work of separation": "an error in a change of 1.04 J/m², against a bar of 0.45 and 0.54 for predicting no change"}}, "known_limit": "Against measurements of liquid metals on crystals with a gap, this method's works of separation did worse than predicting no change. They are those of ideal, clean faces, and can be many times the measured ones, above all on diamond, SiC and nitrides. Where our DFT code holds a lanthanide's 4f shell in the core, it uses pslibrary's PAW files with an added f projector. That projector was set by agreement with VASP, so a repeat in VASP isn't wholly independent. Our DFT code often warns that a k-mesh, which is shifted off Γ, lacks the crystal's symmetry. For 107 bulk crystals with that warning, the HSE06 gaps were within 0.1 eV of VASP's. Its effect on the slabs is untested.", "warnings": ["The 4f electrons of Ho are held in the core, as for a trivalent atom, by pslibrary's PAW files with an added f projector that was set by agreement with VASP.", "Nothing tests how far the two crystals would react in time, or whether this interface could be grown. Other faces, endings or oxygen contents can give very different values."], "caution": "Some of these results are doubtful; see the notes after them.", "substrate": {"formula": "Al4C3", "space_group": "R-3m", "lattice_lengths_A": [3.33, 3.33, 24.898], "face": "(0001)", "cells_in_the_ending": 1, "outer_planes_before_relaxing": "Al, C at 0.3 Å, Al at 2.2 Å", "on_the_relaxed_bare_face": "each element's outermost atom lies at a depth of 0.0 Å for Al and 0.2 Å for C", "hse06_gap_eV": 2.14, "r2scan_rvv10_gap_without_spin_orbit_coupling_eV": 1.67, "spin_orbit_coupling_included": false, "bare_ionisation_energy_eV": 4.65, "bare_electron_affinity_eV": 2.51}, "film": {"formula": "HoAs", "space_group": "Fm-3m", "lattice_lengths_A": [5.763, 5.763, 5.763], "face": "(100)", "cells_in_the_ending": 1, "outer_planes_before_relaxing": "HoAs, HoAs at 2.9 Å", "on_the_relaxed_bare_face": "each element's outermost atom lies at a depth of 0.0 Å for As and 0.2 Å for Ho", "note": "The lattice lengths are the unstrained crystal's, and the bare levels the strained film's.", "bare_work_function_eV": 4.02}, "fit": "3 cells of HoAs(100) on 5 of Al₄C₃(0001), with [001] along [10-10], in 48.0 Å² and 129 atoms; the film is strained by +0.1% and −3.7% in the plane and +0.7% along its normal", "values": {"electron_barrier_eV": 1.2, "hole_barrier_eV": 0.94, "work_of_separation_J_per_m2": 0.82, "shortest_distance_across_A": 2.62, "interface_dipole_eV": 0.32}, "standard_errors": {}, "definitions": {"electron_barrier_eV": "The substrate's conduction edge less the Fermi level.", "hole_barrier_eV": "The Fermi level less the substrate's valence edge.", "work_of_separation_J_per_m2": "The energy to part the interface into two relaxed slabs, with the film still strained.", "shortest_distance_across_A": "The shortest distance between an atom of the substrate and one of the film.", "interface_dipole_eV": "How far joining raises the film's levels against the substrate's, from where a common vacuum level puts them."}, "search": ["the learned potential PET-MAD, with D3's dispersion, relaxed 32 placings, and has a work of separation of 0.80 J/m² for this one", "Al₄C₃ ends, before relaxing and in one cell of its face, in Al, C at 0.3 Å, Al at 2.2 Å", "HoAs ends, before relaxing and in one cell of its face, in HoAs, HoAs at 2.9 Å", "the potential has no spin, and was given Y in place of Ho"], "other_endings": [], "bonding": "shortest distance across 2.62 Å (As–Al, the film's atom first); contacts within 1.17 times their covalent radii and 0.7 Å of both atoms' shortest: As–Al 4.2 per nm² at 2.62–2.80 Å, Ho–C 6.2 per nm² at 2.72–3.12 Å, Ho–Al 10.4 per nm² at 3.20–3.31 Å", "structure": {"cell_A": [[0.0, 5.768, 0.0], [-8.326, -2.884, 0.0], [0.0, 0.0, 48.0]], "symbols": "Al C Al C Al C Al Al C Al C Al C Al Al C Al C Al C Al Al C Al C Al C Al Al C Al C Al C Al Al C Al C Al C Al Al C Al C Al C Al Al C Al C Al C Al Al C Al C Al C Al Al C Al C Al C Al Al C Al C Al C Al Al C Al C Al C Al Al C Al C Al C Al Al C Al C Al C Al Al C Al C Al C Al Ho As Ho As Ho As Ho As Ho As Ho As Ho As Ho As Ho As Ho As Ho As Ho As", "substrate_atoms": 105, "positions_from_the_learned_potential_A": [[-6.66, 1.92, 6.75], [-6.66, -0.01, 6.98], [-6.66, -0.0, 8.92], [-6.66, 1.92, 9.93], [-4.99, 0.96, 10.91], [-5.0, 0.96, 12.82], [-6.66, 1.92, 13.16], [-5.0, 0.96, 14.98], [-6.66, 1.92, 15.31], [-6.66, 1.92, 17.23], [-5.0, 0.96, 18.22], [-5.0, 2.88, 19.21], [-5.0, 2.88, 21.12], [-5.0, 0.96, 21.46], [-3.33, 0.0, 23.28], [-5.0, 0.96, 23.61], [-4.97, 1.02, 25.51], [-6.69, 0.01, 26.48], [-6.7, 1.96, 27.36], [-6.66, 1.94, 29.25], [-8.22, 2.86, 29.86], [-3.33, 1.92, 6.75], [-3.33, -0.01, 6.98], [-3.33, -0.0, 8.92], [-3.33, 1.92, 9.93], [-1.66, 0.96, 10.91], [-1.67, 0.96, 12.82], [-3.33, 1.92, 13.16], [-1.67, 0.96, 14.98], [-3.33, 1.92, 15.31], [-3.33, 1.92, 17.23], [-1.67, 0.96, 18.22], [-1.67, 2.88, 19.21], [-1.67, 2.88, 21.12], [-1.67, 0.96, 21.46], [-0.0, 0.0, 23.28], [-1.67, 0.96, 23.61], [-1.67, 0.91, 25.53], [-3.29, 0.01, 26.52], [-3.28, 1.88, 27.56], [-3.38, 1.93, 29.53], [-5.04, 2.93, 29.37], [-5.0, -0.97, 6.75], [-5.0, 2.88, 6.98], [-4.99, 2.88, 8.92], [-5.0, -0.96, 9.93], [-3.33, 3.84, 10.91], [-3.33, 3.85, 12.82], [-5.0, -0.96, 13.16], [-3.33, 3.85, 14.98], [-5.0, -0.96, 15.31], [-5.0, -0.96, 17.23], [-3.33, 3.85, 18.22], [-3.33, -0.0, 19.21], [-3.33, -0.0, 21.12], [-3.33, 3.85, 21.46], [-1.67, 2.88, 23.28], [-3.33, 3.85, 23.61], [-3.28, 3.82, 25.53], [-4.98, 2.89, 26.48], [-4.96, -0.93, 27.35], [-5.0, -0.95, 29.23], [-6.62, 0.04, 29.38], [-0.0, 1.92, 6.75], [-0.0, 5.76, 6.98], [-8.32, 2.88, 8.92], [-0.0, 1.92, 9.93], [-6.66, -1.93, 10.91], [-6.66, -1.92, 12.82], [-0.0, 1.92, 13.16], [-6.66, -1.92, 14.98], [-8.33, -0.96, 15.31], [-8.33, -0.96, 17.23], [-6.66, -1.92, 18.22], [-6.66, -0.0, 19.21], [-6.66, -0.0, 21.12], [-6.66, -1.92, 21.46], [-5.0, 2.88, 23.28], [-6.66, -1.92, 23.61], [-6.7, -1.87, 25.51], [-0.04, 0.01, 26.52], [-0.05, 1.88, 27.57], [-8.28, -0.96, 29.55], [-1.67, 2.82, 29.99], [-1.67, 4.8, 6.75], [-1.67, 2.88, 6.98], [-1.66, 2.88, 8.92], [-1.67, 4.8, 9.93], [-8.32, 0.96, 10.91], [-0.0, 3.85, 12.82], [-1.67, 4.81, 13.16], [-0.0, 3.85, 14.98], [-1.67, 4.81, 15.31], [-1.67, 4.81, 17.23], [-0.0, 3.85, 18.22], [-0.0, -0.0, 19.21], [-0.0, 5.77, 21.12], [-0.0, 3.85, 21.46], [-6.66, 0.0, 23.28], [-8.33, 0.96, 23.61], [-0.05, 3.82, 25.53], [-1.67, 2.89, 26.6], [-1.67, 4.79, 27.67], [-1.67, 4.82, 29.72], [-3.44, -0.02, 29.84], [-4.47, -0.62, 41.09], [-4.47, 2.26, 41.25], [-4.47, 2.26, 38.28], [-4.47, -0.62, 38.25], [-4.46, -0.62, 35.33], [-4.47, 2.26, 35.33], [-4.43, 2.2, 32.41], [-4.45, -0.63, 32.43], [-1.69, 2.26, 41.09], [-1.69, 5.15, 41.25], [-1.69, 5.14, 38.28], [-1.69, 2.26, 38.25], [-1.69, 2.26, 35.37], [-1.69, 5.15, 35.38], [-1.69, 5.09, 32.45], [-1.69, 2.26, 32.56], [-7.24, 2.26, 41.09], [-7.24, -0.62, 41.25], [-7.24, -0.62, 38.28], [-7.24, 2.26, 38.25], [-7.25, 2.26, 35.33], [-7.24, -0.62, 35.33], [-7.28, -0.68, 32.41], [-7.26, 2.26, 32.44]], "relaxed_positions_A": [[-6.66, 1.92, 6.75], [-6.66, -0.01, 6.98], [-6.66, -0.0, 8.92], [-6.66, 1.92, 9.93], [-4.99, 0.96, 10.91], [-5.0, 0.96, 12.82], [-6.66, 1.92, 13.16], [-5.0, 0.96, 14.98], [-6.66, 1.92, 15.31], [-6.66, 1.92, 17.23], [-5.0, 0.96, 18.22], [-5.0, 2.88, 19.21], [-5.0, 2.88, 21.12], [-5.0, 0.96, 21.46], [-3.33, 0.0, 23.28], [-5.0, 0.96, 23.61], [-4.97, 1.02, 25.51], [-6.68, 0.01, 26.47], [-6.7, 1.95, 27.38], [-6.65, 1.93, 29.25], [-8.21, 2.85, 29.89], [-3.33, 1.92, 6.75], [-3.33, -0.01, 6.98], [-3.33, -0.0, 8.92], [-3.33, 1.92, 9.93], [-1.66, 0.96, 10.91], [-1.67, 0.96, 12.82], [-3.33, 1.92, 13.16], [-1.67, 0.96, 14.98], [-3.33, 1.92, 15.31], [-3.33, 1.92, 17.23], [-1.67, 0.96, 18.22], [-1.67, 2.88, 19.21], [-1.67, 2.88, 21.12], [-1.67, 0.96, 21.46], [0.0, 0.0, 23.28], [-1.67, 0.96, 23.61], [-1.66, 0.9, 25.54], [-3.29, 0.01, 26.53], [-3.29, 1.89, 27.58], [-3.39, 1.92, 29.55], [-5.05, 2.93, 29.44], [-5.0, -0.97, 6.75], [-5.0, 2.88, 6.98], [-4.99, 2.88, 8.92], [-5.0, -0.96, 9.93], [-3.33, 3.84, 10.91], [-3.33, 3.85, 12.82], [-5.0, -0.96, 13.16], [-3.33, 3.85, 14.98], [-5.0, -0.96, 15.31], [-5.0, -0.96, 17.23], [-3.33, 3.85, 18.22], [-3.33, 0.0, 19.21], [-3.33, 0.0, 21.12], [-3.33, 3.85, 21.46], [-1.67, 2.88, 23.28], [-3.33, 3.85, 23.61], [-3.29, 3.82, 25.54], [-4.98, 2.89, 26.47], [-4.96, -0.93, 27.37], [-5.0, -0.96, 29.24], [-6.6, 0.04, 29.45], [-0.0, 1.92, 6.75], [-0.0, 5.76, 6.98], [-8.32, 2.88, 8.92], [0.0, 1.92, 9.93], [-6.66, -1.93, 10.91], [-6.66, -1.92, 12.82], [0.0, 1.92, 13.16], [-6.66, -1.92, 14.98], [-8.33, -0.96, 15.31], [-8.33, -0.96, 17.23], [-6.66, -1.92, 18.22], [-6.66, 0.0, 19.21], [-6.66, 0.0, 21.12], [-6.66, -1.92, 21.46], [-5.0, 2.88, 23.28], [-6.66, -1.92, 23.61], [-6.69, -1.87, 25.51], [-0.04, 0.01, 26.53], [-0.04, 1.89, 27.59], [-8.27, -0.96, 29.56], [-1.67, 2.81, 30.02], [-1.67, 4.8, 6.75], [-1.67, 2.88, 6.98], [-1.66, 2.88, 8.92], [-1.67, 4.8, 9.93], [-8.32, 0.96, 10.91], [0.0, 3.85, 12.82], [-1.67, 4.81, 13.16], [0.0, 3.85, 14.98], [-1.67, 4.81, 15.31], [-1.67, 4.81, 17.23], [0.0, 3.85, 18.22], [0.0, 0.0, 19.21], [0.0, 5.77, 21.12], [0.0, 3.85, 21.46], [-6.66, 0.0, 23.28], [-8.33, 0.96, 23.61], [-0.04, 3.82, 25.54], [-1.66, 2.89, 26.61], [-1.67, 4.79, 27.71], [-1.67, 4.82, 29.75], [-3.45, -0.03, 29.88], [-4.47, -0.64, 41.08], [-4.47, 2.24, 41.24], [-4.47, 2.24, 38.27], [-4.47, -0.64, 38.24], [-4.46, -0.65, 35.36], [-4.48, 2.23, 35.35], [-4.43, 2.15, 32.48], [-4.45, -0.67, 32.43], [-1.69, 2.24, 41.08], [-1.69, 5.13, 41.24], [-1.69, 5.12, 38.27], [-1.69, 2.24, 38.24], [-1.69, 2.24, 35.39], [-1.69, 5.12, 35.39], [-1.69, 5.04, 32.46], [-1.69, 2.2, 32.56], [-7.24, 2.24, 41.08], [-7.24, -0.64, 41.24], [-7.24, -0.64, 38.27], [-7.24, 2.24, 38.24], [-7.25, 2.24, 35.36], [-7.23, -0.65, 35.35], [-7.29, -0.73, 32.48], [-7.25, 2.21, 32.45]], "largest_force_eV_per_A": 0.018}, "notes_on_the_results": {"warnings": ["HoAs has few states at its Fermi level, which its faces, strain or doping can therefore move, and it's calculated without spin–orbit coupling."]}, "run_times": ["structure search with the learned potential PET-MAD and D3 (129 atoms): 199 s on 16 vCPUs (AMD EPYC).", "r²SCAN+rVV10 potentials and edges of a bulk crystal in our DFT code (7 atoms): 5 s on 16 vCPUs (AMD EPYC).", "HSE06 band edges of a bulk crystal in our DFT code (7 atoms): 17 s on 16 vCPUs (AMD EPYC).", "r²SCAN+rVV10 relaxation of a slab in our DFT code, 3 runs (24 to 129 atoms): 54 to 249 s each on 16 vCPUs (Intel Xeon).", "r²SCAN+rVV10 single point of a slab in our DFT code (129 atoms): 358 s on 60 vCPUs (Intel Xeon).", "r²SCAN+rVV10 single point of a slab in our DFT code, 2 runs (24 to 105 atoms): 145 to 275 s each on 16 vCPUs (Intel Xeon)."]}